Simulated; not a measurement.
{"formula": "La9Mg5Ni4", "space_group": "P4/mmm", "property": "plasma frequency and Fermi velocity", "method": {"name": "r²SCAN", "program": "The DFT code and BoltzTraP2 26.3.1", "known_error": "In our tests on 28 metals, its plasma frequencies missed the measured ones by 13% in the median and were mostly too high, most of all in the magnets Fe and FeSn, at 1.7 and 2.6 times the measured."}, "notes": ["BoltzTraP2 interpolated the bands from 1944 irreducible k-points. The sums over the Fermi surface are at 300 K, without spin–orbit coupling. The plasma frequency is Drude's, unscreened. All electrons are taken to have one mean free path λ, which isn't calculated. Correlations that make electrons heavier are left out."], "values": {"plasma_frequency_eV": 2.09, "rms_fermi_velocity_1e5_m_per_s": 2.4, "resistivity_times_mean_free_path_1e-16_ohm_m2": 29.1, "lowest_plasma_frequency_eV": 1.76, "highest_plasma_frequency_eV": 2.62, "resistivity_times_mean_free_path_along_best_axis_1e-16_ohm_m2": 19.5, "resistivity_times_mean_free_path_along_worst_axis_1e-16_ohm_m2": 38.6}, "structure": {"cell": {"a": 11.339, "c": 3.868}, "sites": [["La", "1a", 0, 0, 0], ["La", "4k", 0.319, 0.319, 0.5], ["La", "4m", 0.2811, 0, 0.5], ["Mg", "1c", 0.5, 0.5, 0], ["Mg", "4n", 0.1416, 0.5, 0], ["Ni", "4j", 0.1915, 0.1915, 0]], "relaxed_in": "r²SCAN", "starting_structure": "a guess, made by putting other elements into another crystal's structure, and relaxing or resizing it with learned potentials"}, "ground_state": {"method": "r²SCAN", "program": "dft", "energy_above_hull_meV_per_atom": 28, "magnetic_order": "none"}, "notes_on_the_results": {"notes": ["The plasma frequency is 1.76 eV in the ab plane and 2.62 along c, with a root mean square of 2.09. On their own k-mesh, these sums have 0.80 states per eV and atom at the Fermi level.", "The resistivity times λ is 38.6 × 10⁻¹⁶ Ω m² in the ab plane and 19.5 along c, with a harmonic mean of 29.1."]}, "run_times": {"this_property": ["r²SCAN single point with band energies, 13 runs (18 atoms, 90 k-points): from 14 s (bands at 27 k-points) to 2.4 min (bands at 648 k-points) on 16 vCPUs, summing to 15 min.", "BoltzTraP2, band interpolation and Boltzmann transport, 6 runs (18 atoms, 15 bands): from 2 s (130 irreducible k-points) to 33 s (1,944 irreducible k-points) on 4 vCPUs (AMD EPYC), summing to 51 s.", "Together these used 4.0 vCPU-hours."]}}